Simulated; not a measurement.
{"subject": "a clean grain boundary", "material": "TaN (WC type)", "boundary": "(43-74) twin boundary", "method": "Plane-wave PAW DFT in our DFT code, at 0 K, without vibrations or spin–orbit coupling. The cell is a periodic bicrystal of 136 atoms, with two equivalent boundaries about 13 Å apart. r²SCAN relaxed its atoms (to 0.01 eV/Å, from a shaken start in place of the program's test for saddles) and its third vector, with the other two held at r²SCAN's bulk lattice. The boundary's energy is the bicrystal's excess over the perfect crystal, on the same k-points in the plane. The work of separation is the energy to part one boundary into two faces in the same repeat, so it has no plastic work and no larger reconstruction. The faces are as the cut leaves them, and may keep part of the boundary. r²SCAN relaxed the faces on a coarser mesh, and their energy is on the bicrystal's. The values in PBEsol and RPBE are single points on r²SCAN's structures, scaled evenly to each method's own bulk volume. The bicrystal's mesh has 58 k-points, a Gaussian smearing of 0.15 eV is extrapolated to none, and the smooth cutoff's middle is 510 eV in r²SCAN, 480 eV in PBEsol and 480 eV in RPBE. The search for lower electronic states was on for these energies.", "search": "Potentials only proposed the structures. 5,504 trials, many with annealing, varied the grains' slide and the boundary's number of atoms, in one coincidence cell alone, at the crystal's own composition. Most ran on the learned potential NEP89, and the learned potential PET-MAD ranked the best. The first two searches, which were independent, ended on the same energy. r²SCAN relaxed 3 candidates, and this is the lowest that ended soundly, or the simplest within 0.003 J/m² plus 0.7% of it. The cut is the weakest that the potential found among 106 flat and wavy ones, with the two weakest compared in r²SCAN.", "lab_check": "Our energies of conducting compounds' boundaries have no lab check, as we found no usable measurement.", "our_tests": "These are of samples from all our crystals. Of 62 boundaries searched again, about three times as long and from other seeds, 4 fell by 3 to 5% in energy and no other by over 1%. In 30, grains 1.7 times as thick changed the energy by 1.3% on average (at most 6.5%), and the excess volume by 0.03 Å (10% of its mean). Relaxing 13 again, with no symmetry and the program's own tolerances and test for saddles, left 12 within 0.5%, while one grain of the other transformed. On six, VASP's r²SCAN was within 3% of our DFT code's in the work of separation, and in the energy within 4%, or 0.003 J/m² for a twin of 0.02.", "doubts": ["Its work of separation is an upper bound, as a larger repeat or a further search may find a weaker cut.", "Some of these results are doubtful; see the notes after them."], "geometry": {"relation": "The upper grain is the lower one turned by 180° about the boundary's normal.", "disorientation_deg": 77, "lower_grain's_directions": {"x": "[2-1-1-3]"}, "r²SCAN_lattice_constants_A": [2.937, 2.937, 2.885], "in_series": ["twins by 180° about the boundary's normal"]}, "boundary_energy_J_m2": {"r²SCAN": 3.272, "PBEsol": 3.338, "RPBE": 2.834}, "work_of_separation_J_m2": {"r²SCAN": 3.83, "PBEsol": 3.95, "RPBE": 3.09}, "agreement": "The methods agree on the sign of the boundary's energy, and span 15% of r²SCAN's value. The methods agree on the sign of the work of separation, and span 22% of r²SCAN's value.", "r²SCAN_plain_faces": {"about": "r²SCAN relaxed the perfect crystal's slab, 14 Å thick or more and in its smallest repeat, at the flat cut on this plane that the potential found weakest. Where the grains' planes differ, it's the mean of their two slabs. The work to those faces is the work of that cleaving less the boundary's energy.", "work_of_cleaving_the_perfect_crystal_J_m2": 7.15, "work_of_separation_to_those_faces_J_m2": 3.88}, "r²SCAN_form": {"about": "A bond joins unlike atoms within 2.78 Å, so any between like atoms go uncounted. An atom is disturbed if its nearest shells, of twelve or more atoms, lie, as a root mean square, over a tenth of the shortest bond from their places in either grain. A hole's radius is the distance from its middle to the nearest nucleus. Counts are for one boundary.", "excess_volume_A3_per_A2": 0.53, "repeat_in_coincidence_cells": 1, "repeat's_area_A2": 59.6, "the_boundary's_plane_is": "no mirror or glide plane", "disturbed_atoms_per_nm2": 50.4, "net_bonds_missing_per_nm2": 18.5, "bonds_cut_in_separation_per_nm2": 20.1, "shortest_distances_A": {"bicrystal": {"N–N": 2.7, "N–Ta": 1.94, "Ta–Ta": 2.7}, "bulk": {"N–N": 2.88, "N–Ta": 2.23, "Ta–Ta": 2.88}}, "roomiest_hole's_radius_A": {"bicrystal": 2.11, "bulk": 1.84}}, "r²SCAN_sites": {"about": "The 12 most disturbed of the boundary's unlike sites, and then the bulk's.", "columns": ["element", "height_over_the_boundary_A", "in_each_repeat", "bonds", "shortest_bond_A", "mean_bond_A", "voronoi_volume_A3", "bader_charge_e", "moment_muB"], "rows": [["N", 1.1, 1, 6, 2.04, 2.3, 11.7, -1.68, 0.0], ["N", -0.88, 1, 6, 2.11, 2.34, 12.3, -1.67, 0.0], ["N", -0.95, 1, 5, 1.98, 2.12, 10.6, -1.71, 0.0], ["N", 1.65, 1, 4, 1.94, 2.11, 13.0, -1.64, 0.01], ["Ta", 0.23, 1, 4, 2.04, 2.22, 12.6, 1.34, 0.0], ["Ta", 0.22, 1, 4, 2.11, 2.2, 14.2, 1.34, 0.0], ["Ta", 0.14, 1, 4, 1.94, 2.15, 13.7, 1.56, 0.15], ["Ta", 2.0, 1, 5, 2.14, 2.22, 12.3, 1.66, -0.06], ["Ta", -1.7, 1, 5, 2.15, 2.24, 11.9, 1.65, 0.0], ["Ta", -0.02, 1, 5, 1.98, 2.21, 11.6, 1.64, 0.01], ["N", -1.59, 1, 5, 2.07, 2.17, 12.1, -1.62, 0.0], ["Ta", -2.04, 1, 5, 2.13, 2.25, 13.0, 1.46, 0.0], ["Ta", "bulk", null, 6, 2.23, 2.23, 10.8, 1.66, 0.0], ["N", "bulk", null, 6, 2.23, 2.23, 10.8, -1.66, 0.0]]}, "r²SCAN_other_forms": [{"repeat_in_coincidence_cells": 1, "boundary_energy_J_m2": 3.539, "excess_volume_A3_per_A2": 0.62}, {"repeat_in_coincidence_cells": 1, "boundary_energy_J_m2": 3.592, "excess_volume_A3_per_A2": 0.64}], "r²SCAN_structure": {"about": "The relaxed bicrystal, in Cartesian Å. One boundary lies at z = 12.83, and the other at about 0.", "cell": [[4.116, 0.0, 0.0], [1.875, 14.469, 0.0], [0.0, 0.0, 25.65]], "atoms": ["Ta 2.93 8.39 0.14", "Ta 1.99 0.82 0.22", "Ta 3.57 12.28 0.23", "N 0.74 5.33 0.48", "N 4.05 1.32 0.88", "N 5.35 11.81 1.10", "Ta 0.90 3.29 1.25", "N 4.07 7.96 1.65", "Ta 1.93 13.85 1.72", "N 3.01 3.89 1.91", "Ta 5.17 9.88 2.00", "N 3.95 14.44 2.31", "Ta 4.16 5.91 2.38", "N 3.05 10.40 2.70", "Ta 3.09 1.86 2.77", "N 2.08 6.39 3.07", "Ta 4.07 12.35 3.13", "N 1.04 2.45 3.36", "Ta 3.10 8.36 3.45", "N 2.00 12.95 3.74", "Ta 2.09 4.38 3.83", "N 5.16 8.97 4.05", "Ta 1.12 0.40 4.24", "N 4.16 4.97 4.43", "Ta 2.06 10.88 4.56", "N 3.17 1.00 4.83", "Ta 1.08 6.90 4.91", "N 4.10 11.48 5.19", "Ta 4.19 2.91 5.30", "N 3.13 7.50 5.52", "Ta 5.10 13.40 5.68", "N 2.14 3.51 5.89", "Ta 4.14 9.43 6.00", "N 3.04 14.00 6.30", "Ta 3.17 5.44 6.36", "N 2.08 10.03 6.61", "Ta 2.17 1.45 6.77", "N 1.11 6.04 6.95", "Ta 3.08 11.95 7.13", "N 4.25 2.04 7.36", "Ta 2.12 7.96 7.42", "N 5.14 12.54 7.74", "Ta 1.15 3.98 7.81", "N 4.18 8.56 8.02", "Ta 2.03 14.43 8.26", "N 3.22 4.58 8.40", "Ta 5.17 10.48 8.54", "N 2.21 0.58 8.86", "Ta 4.23 6.50 8.87", "N 3.10 11.08 9.19", "Ta 3.25 2.54 9.28", "N 2.15 7.10 9.46", "Ta 4.11 12.99 9.77", "N 1.20 3.14 9.85", "Ta 3.15 9.00 9.93", "N 2.09 13.57 10.25", "Ta 2.23 5.08 10.31", "N 5.24 9.60 10.45", "Ta 1.17 1.05 10.79", "N 4.31 5.68 10.89", "Ta 1.99 11.49 11.12", "N 3.37 1.85 11.23", "Ta 1.11 7.60 11.41", "Ta 4.40 3.68 11.81", "N 3.18 7.93 11.87", "N 4.16 11.86 11.94", "N 2.36 4.27 12.32", "Ta 3.14 9.67 12.81", "Ta 3.06 6.08 12.97", "Ta 4.00 13.65 13.04", "Ta 2.42 2.18 13.06", "N 5.25 9.14 13.31", "N 1.95 13.15 13.70", "N 0.64 2.66 13.93", "Ta 5.09 11.18 14.07", "N 1.92 6.51 14.48", "Ta 4.06 0.62 14.54", "N 2.99 10.57 14.74", "Ta 0.82 4.59 14.82", "N 2.04 0.03 15.14", "Ta 1.83 8.55 15.21", "N 2.94 4.07 15.53", "Ta 2.90 12.61 15.59", "N 3.91 8.08 15.90", "Ta 1.92 2.12 15.96", "N 4.95 12.02 16.19", "Ta 2.89 6.11 16.28", "N 3.99 1.52 16.57", "Ta 3.90 10.09 16.66", "N 0.83 5.50 16.87", "Ta 4.88 14.07 17.06", "N 1.83 9.50 17.25", "Ta 3.93 3.59 17.38", "N 2.82 13.47 17.66", "Ta 4.91 7.57 17.73", "N 1.89 2.98 18.02", "Ta 1.80 11.56 18.12", "N 2.86 6.97 18.34", "Ta 0.89 1.07 18.51", "N 3.85 10.96 18.71", "Ta 1.85 5.04 18.83", "N 2.95 0.47 19.12", "Ta 2.82 9.03 19.18", "N 3.91 4.44 19.43", "Ta 3.82 13.02 19.59", "N 4.88 8.43 19.78", "Ta 2.91 2.52 19.96", "N 1.75 12.42 20.18", "Ta 3.87 6.51 20.25", "N 0.85 1.92 20.56", "Ta 4.84 10.49 20.63", "N 1.82 5.90 20.85", "Ta 3.96 0.03 21.08", "N 2.78 9.89 21.23", "Ta 0.82 3.99 21.36", "N 3.78 13.89 21.69", "Ta 1.76 7.97 21.69", "N 2.89 3.39 22.02", "Ta 2.74 11.93 22.11", "N 3.84 7.37 22.29", "Ta 1.88 1.48 22.60", "N 4.79 11.32 22.68", "Ta 2.84 5.46 22.76", "N 3.90 0.89 23.08", "Ta 3.76 9.39 23.14", "N 0.75 4.87 23.28", "Ta 4.82 13.42 23.61", "N 1.68 8.79 23.71", "Ta 4.00 2.98 23.95", "N 2.63 12.62 24.06", "Ta 4.88 6.87 24.23", "Ta 1.59 10.79 24.64", "N 2.81 6.54 24.70", "N 1.84 2.61 24.77", "N 3.63 10.20 25.14", "Ta 2.85 4.80 25.63"]}, "notes_on_the_results": {"doubts": ["Few or none of the search's random starts led straight to this form, so a lower one may well exist.", "In r²SCAN the bicrystal is spin-polarised.", "In r²SCAN and RPBE the cleaved cell is spin-polarised."]}, "run_times": ["search for the boundary's low forms, on the learned potential NEP89 (in LAMMPS) and the learned potential PET-MAD, 4 runs: 1,346 to 1,779 s each on 16 vCPUs (AMD EPYC, Intel Xeon).", "r²SCAN relaxation of the bulk, in our DFT code (2 atoms): 33 s on 16 vCPUs (AMD EPYC).", "r²SCAN relaxation of one form of the boundary, with single points of it and of the perfect crystal, in our DFT code, 3 runs (132 to 136 atoms): 1,514 to 1,925 s each on 32 vCPUs (AMD EPYC, AMD EPYC 9755).", "r²SCAN single points of the bicrystal and the perfect crystal, in our DFT code, in which at least one calculation stopped for want of memory: 4,042 s on 32 vCPUs (AMD EPYC 9755).", "r²SCAN single points of the bicrystal and the perfect crystal, in our DFT code, 3 runs (132 to 136 atoms): 119 to 204 s each on one H100.", "search for the weakest cut, on the learned potential PET-MAD (136 atoms): 150 s on 16 vCPUs (Intel Xeon).", "r²SCAN relaxation and single point of the cleaved cell, in our DFT code, in which at least one calculation stopped for want of memory, 2 runs (136 atoms): 15,369 to 25,178 s each on 32 vCPUs (Intel Xeon).", "r²SCAN relaxation and single point of the cleaved cell, in our DFT code, 3 runs (78 to 136 atoms): 94 to 801 s each on one H100.", "PBEsol relaxation of the bulk, in our DFT code (2 atoms): 27 s on 16 vCPUs (AMD EPYC).", "PBEsol single points of the bicrystal and the perfect crystal, in our DFT code (70 atoms): 54 s on one H100.", "PBEsol single point of the cleaved cell, in our DFT code (136 atoms): 62 s on one H100.", "RPBE relaxation of the bulk, in our DFT code (2 atoms): 26 s on 16 vCPUs (AMD EPYC).", "RPBE single points of the bicrystal and the perfect crystal, in our DFT code (136 atoms): 66 s on one H100.", "RPBE single point of the cleaved cell, in our DFT code (136 atoms): 147 s on one H100.", "search for the perfect crystal's weakest flat cut, on the learned potential PET-MAD (78 atoms): 34 s on 8 vCPUs (AMD EPYC)."]}